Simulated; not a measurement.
{"formula": "BaAgCmTe3", "space_group": "Cmcm", "property": "effective masses", "method": {"name": "r²SCAN+rVV10 without spin–orbit coupling or phonons, as the bare bands' conductivity masses, averaged over each edge's carriers at 300 K", "program": "The DFT code and BoltzTraP2 26.3.1", "known_error": "We have no test on magnets or on f bands, whose masses depend strongly on the functional."}, "notes": ["A carrier's mass is the harmonic mean over directions.", "The distance to the next band is the least at one k-point, among the states within 0.1 eV of the edge.", "The moments are held in their order, which a real crystal may have lost at 300 K. Another order, even of nearly the same energy, can halve or double a heavy mass.", "In reality an actinide's 5f bands are much changed by spin–orbit coupling and by correlation, which are left out, so the figures for any edge that is made of them are only a rough guide.", "The remaining notes are on the crystal's structure and ground state.", "Nearly all the compounds of Cm from which the hull is built are copies of like elements' compounds, so a missing competing phase is likelier than usual.", "Without spin–orbit coupling, a narrow gap in r²SCAN+rVV10 of a compound of Sb, Te, Hg or Tl can be too wide as well as too narrow.", "With spin–orbit coupling a gap in r²SCAN+rVV10 is usually too narrow, so it needn't be nearer the real one than the gap without.", "r²SCAN+rVV10 can choose the wrong magnetic order, or give one to a crystal that really has none."], "caution": "The crystal's structure or ground state is in some doubt; see the notes after the results.", "values": {"electron_mass_mₑ": 0.68, "electron_masses_by_direction_mₑ": {"along a": 0.42, "along b": 0.98, "along c": 1.0}, "electron_density_of_states_mass_mₑ": 0.72, "effective_density_of_conduction_states_at_300_K_per_cm3": 1.5e+19, "distance_to_the_next_conduction_band_of_its_spin_eV": 0.28, "hole_mass_mₑ": 0.61, "hole_masses_by_direction_mₑ": {"along a": 0.51, "along c": 0.53, "along b": 0.95}, "hole_density_of_states_mass_mₑ": 0.77, "effective_density_of_valence_states_at_300_K_per_cm3": 1.7e+19, "distance_to_the_next_valence_band_of_its_spin_eV": 0.0}, "structure": {"cell": {"a": 4.539, "b": 15.009, "c": 11.525}, "sites": [["Ag", "4c", 0, 0.4693, 0.25], ["Ba", "4c", 0, 0.7543, 0.25], ["Cm", "4a", 0, 0, 0], ["Te", "4c", 0, 0.0805, 0.25], ["Te", "8f", 0, 0.3594, 0.0542]], "relaxed_in": "r²SCAN+rVV10", "starting_structure": "a guess, made by putting other elements into another crystal's structure, with its cell estimated from like compounds, by learned potentials and a fit to DFT's volumes"}, "ground_state": {"method": "r²SCAN+rVV10", "program": "dft", "energy_above_hull_meV_per_atom": 0, "magnetic_order": "antiferromagnetic"}, "notes_on_the_results": {"notes": ["The magnetic cell is twice as large as the crystal's primitive cell. That folds the bands, so the next band can be the same one, brought from another wavevector.", "The remaining notes are on the crystal's structure and ground state.", "The ground state's band edges weren't searched for again with spin–orbit coupling, so its gap with that may be too wide."]}, "run_times": {"this_property": ["r²SCAN+rVV10 single point with band energies, 8 runs (24 atoms, 72 k-points, spin-polarised): from 75 s (bands at 26 k-points) to 13 min (bands at 183 k-points) on 16 vCPUs, summing to 67 min.", "BoltzTraP2, band interpolation and Boltzmann transport (24 atoms, 12 bands, 686 irreducible k-points): 11 s on 4 vCPUs (Intel Xeon).", "Together these used 18 vCPU-hours."]}}